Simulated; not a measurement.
{"series": "Selective deposition: each precursor on a layer of BuSH [butanethiol] on bare Mo(110)", "what_changes": "the precursor", "about": "These values are gathered from the members' own records, and the series may have further members that aren't given here. A pair of members is compared in the methods that have both. The methods disagree on it if two put it in opposite orders, each by more than any stated margin, and it's otherwise too close to tell if one is within that margin. Signs are counted likewise. A percentage is null where the mean size is within the margin. Agreement between methods doesn't show that they're right.", "quantities": [{"quantity": "the whole precursor's adsorption energy on the full layer, in eV", "methods_and_checks": ["Plane-wave PAW DFT on slabs in the DFT code. Learned potentials proposed the structures, r²SCAN+rVV10 converged them, and any other method is a single point on those. Energies have no zero-point terms. Each member has the fastest of its searched reactions, by transition-state theory at 250 °C and 10 Pa, so the sort can change along the series. A product can fall back until its by-product leaves, or until a further step uses it up, which is assumed to take a second. An H atom that splits off an arriving molecule on a metal is assumed not to return. The layer is one packing in a small periodic cell, on an ideal slab, and a missing molecule repeats in every cell. A real layer has a range of gaps, and boundaries and dirt, and can spread aside to make room. A co-reactant can also change it, as by hydrolysing a silane's remaining ligands. So these numbers don't say whether a real film grows. No barrier in a layer has been checked against a measurement. Forty cases on layers were searched again, from another seed and with twice the effort. In r²SCAN+rVV10, 76 bound states moved by 0.06 eV on average (5% of the binding), and three were lower by 0.2 to 0.9 eV. 126 reactions' tops moved by 0.15 eV (13% of their mean distance from the gas's level): 12 were lower by 0.2 to 1.3 eV, and 14 higher by 0.2 to 1.0. So the fastest rate at 250 °C moved over a hundredfold on 17 of 75 faces. Both searches share their potentials and their rules for sites, and can miss the same path. These are calculated steps on ideal slabs, and no forecast of whether or where a film grows, even where the methods agree. A rule that we built on such steps called 22 of 50 published cases of selective deposition rightly (44%), where always saying “no selectivity” gets 25."], "members": [{"member": "Al(iBu)₃ [triisobutylaluminium]", "r²SCAN+rVV10": -0.7, "rev-vdW-DF2": -0.62, "optB88-vdW": -0.95}, {"member": "AlCl₃ [aluminium trichloride]", "r²SCAN+rVV10": -0.52, "rev-vdW-DF2": -0.42, "optB88-vdW": -0.55}, {"member": "AlEt₃ [triethylaluminium]", "r²SCAN+rVV10": -0.56, "rev-vdW-DF2": -0.49, "optB88-vdW": -0.72}, {"member": "InCp [(cyclopentadienyl)indium]", "r²SCAN+rVV10": -0.28, "rev-vdW-DF2": -0.25}, {"member": "InMe₃ [trimethylindium]", "r²SCAN+rVV10": -0.46, "optB88-vdW": -0.55}, {"member": "Mo(CO)₆ [hexacarbonylmolybdenum]", "r²SCAN+rVV10": -0.4, "rev-vdW-DF2": -0.31, "optB88-vdW": -0.49}, {"member": "Mo(MeCp)(CO)₂(NO) [dicarbonyl(methylcyclopentadienyl)(nitrosyl)molybdenum]", "r²SCAN+rVV10": -0.45, "rev-vdW-DF2": -0.39, "optB88-vdW": -0.59}, {"member": "Mo(cht)(CO)₃ [tricarbonyl(cycloheptatriene)molybdenum]", "r²SCAN+rVV10": -0.49, "rev-vdW-DF2": -0.41, "optB88-vdW": -0.61}, {"member": "MoCl₅ [molybdenum pentachloride]", "note": "It binds more strongly beyond a barrier to its entry. It's held by a transfer of charge, with no bond, and so this depends on its coverage.", "r²SCAN+rVV10": -1.75, "rev-vdW-DF2": -1.33, "optB88-vdW": -1.53}, {"member": "MoCp₂H₂ [bis(cyclopentadienyl)dihydridomolybdenum]", "r²SCAN+rVV10": -0.41, "rev-vdW-DF2": -0.35, "optB88-vdW": -0.53}, {"member": "MoOCl₄ [tetrachlorooxomolybdenum]", "note": "It binds more strongly beyond a barrier to its entry. It's held by a transfer of charge, with no bond, and so this depends on its coverage.", "r²SCAN+rVV10": -2.08, "rev-vdW-DF2": -1.63, "optB88-vdW": -1.83}, {"member": "MoO₂(acac)₂ [bis(acetylacetonato)dioxomolybdenum]", "r²SCAN+rVV10": -0.81, "rev-vdW-DF2": -0.69, "optB88-vdW": -0.94}, {"member": "MoO₂Br₂ [dibromodioxomolybdenum]", "note": "It binds more strongly beyond a barrier to its entry. It's held by a transfer of charge, with no bond, and so this depends on its coverage.", "r²SCAN+rVV10": -0.83, "rev-vdW-DF2": -0.68, "optB88-vdW": -0.82}, {"member": "Ru(EtCp)₂ [bis(ethylcyclopentadienyl)ruthenium]", "r²SCAN+rVV10": -0.52, "rev-vdW-DF2": -0.44, "optB88-vdW": -0.66}, {"member": "Ru(tmm)(CO)₃ [tricarbonyl(trimethylenemethane)ruthenium]", "r²SCAN+rVV10": -0.38, "rev-vdW-DF2": -0.3, "optB88-vdW": -0.48}, {"member": "SiH₂(NEt₂)₂ [bis(diethylamino)silane]", "r²SCAN+rVV10": -0.52, "rev-vdW-DF2": -0.46, "optB88-vdW": -0.72}, {"member": "SiH₃(NiPr₂) [(diisopropylamino)silane]", "r²SCAN+rVV10": -0.42, "rev-vdW-DF2": -0.38, "optB88-vdW": -0.57}, {"member": "ZnEt₂ [diethylzinc]", "r²SCAN+rVV10": -0.44, "rev-vdW-DF2": -0.35, "optB88-vdW": -0.53}]}, {"quantity": "the energy of the fastest reaction's top on the full layer, from the reactants, in eV"}, {"quantity": "the whole precursor's adsorption energy on the layer with one molecule missing, in eV", "methods_and_checks": ["Plane-wave PAW DFT on slabs in the DFT code. Learned potentials proposed the structures, r²SCAN+rVV10 converged them, and any other method is a single point on those. Energies have no zero-point terms. Each member has the fastest of its searched reactions, by transition-state theory at 250 °C and 10 Pa, so the sort can change along the series. A product can fall back until its by-product leaves, or until a further step uses it up, which is assumed to take a second. An H atom that splits off an arriving molecule on a metal is assumed not to return. The layer is one packing in a small periodic cell, on an ideal slab, and a missing molecule repeats in every cell. A real layer has a range of gaps, and boundaries and dirt, and can spread aside to make room. A co-reactant can also change it, as by hydrolysing a silane's remaining ligands. So these numbers don't say whether a real film grows. No barrier in a layer has been checked against a measurement. Forty cases on layers were searched again, from another seed and with twice the effort. In r²SCAN+rVV10, 76 bound states moved by 0.06 eV on average (5% of the binding), and three were lower by 0.2 to 0.9 eV. 126 reactions' tops moved by 0.15 eV (13% of their mean distance from the gas's level): 12 were lower by 0.2 to 1.3 eV, and 14 higher by 0.2 to 1.0. So the fastest rate at 250 °C moved over a hundredfold on 17 of 75 faces. Both searches share their potentials and their rules for sites, and can miss the same path. These are calculated steps on ideal slabs, and no forecast of whether or where a film grows, even where the methods agree. A rule that we built on such steps called 22 of 50 published cases of selective deposition rightly (44%), where always saying “no selectivity” gets 25."], "members": [{"member": "Al(iBu)₃ [triisobutylaluminium]", "r²SCAN+rVV10": -0.65, "rev-vdW-DF2": -0.64, "optB88-vdW": -0.99}, {"member": "AlCl₃ [aluminium trichloride]", "note": "It binds more strongly beyond a barrier to its entry.", "r²SCAN+rVV10": -0.5, "rev-vdW-DF2": -0.49, "optB88-vdW": -0.67}, {"member": "AlEt₃ [triethylaluminium]", "r²SCAN+rVV10": -0.53, "rev-vdW-DF2": -0.53, "optB88-vdW": -0.79}, {"member": "InCp [(cyclopentadienyl)indium]", "r²SCAN+rVV10": -0.32, "rev-vdW-DF2": -0.32, "optB88-vdW": -0.46}, {"member": "InMe₃ [trimethylindium]", "r²SCAN+rVV10": -0.4, "rev-vdW-DF2": -0.38, "optB88-vdW": -0.58}, {"member": "Mo(CO)₆ [hexacarbonylmolybdenum]", "r²SCAN+rVV10": -0.51, "rev-vdW-DF2": -0.27, "optB88-vdW": -0.49}, {"member": "Mo(MeCp)(CO)₂(NO) [dicarbonyl(methylcyclopentadienyl)(nitrosyl)molybdenum]", "note": "It binds more strongly beyond a barrier to its entry.", "r²SCAN+rVV10": -0.61, "rev-vdW-DF2": -0.36, "optB88-vdW": -0.58}, {"member": "Mo(cht)(CO)₃ [tricarbonyl(cycloheptatriene)molybdenum]", "r²SCAN+rVV10": -0.63, "rev-vdW-DF2": -0.61, "optB88-vdW": -0.91}, {"member": "MoCl₅ [molybdenum pentachloride]", "note": "It binds more strongly beyond a barrier to its entry. It's held by a transfer of charge, with no bond, and so this depends on its coverage.", "r²SCAN+rVV10": -2.23, "rev-vdW-DF2": -1.7, "optB88-vdW": -1.92}, {"member": "MoCp₂H₂ [bis(cyclopentadienyl)dihydridomolybdenum]", "r²SCAN+rVV10": -0.49, "rev-vdW-DF2": -0.48, "optB88-vdW": -0.72}, {"member": "MoOCl₄ [tetrachlorooxomolybdenum]", "r²SCAN+rVV10": -5.02, "rev-vdW-DF2": -4.45, "optB88-vdW": -4.39}, {"member": "MoO₂(acac)₂ [bis(acetylacetonato)dioxomolybdenum]", "r²SCAN+rVV10": -0.86, "rev-vdW-DF2": -0.67, "optB88-vdW": -0.99}, {"member": "MoO₂Cl₂ [dichlorodioxomolybdenum]", "note": "It binds more strongly beyond a barrier to its entry. It's held by a transfer of charge, with no bond, and so this depends on its coverage.", "r²SCAN+rVV10": -1.08, "rev-vdW-DF2": -0.75, "optB88-vdW": -0.92}, {"member": "Ru(EtCp)₂ [bis(ethylcyclopentadienyl)ruthenium]", "r²SCAN+rVV10": -0.69, "rev-vdW-DF2": -0.62, "optB88-vdW": -0.87}, {"member": "Ru(tmm)(CO)₃ [tricarbonyl(trimethylenemethane)ruthenium]", "r²SCAN+rVV10": -0.34, "rev-vdW-DF2": -0.34, "optB88-vdW": -0.56}, {"member": "SiH₂(NEt₂)₂ [bis(diethylamino)silane]", "r²SCAN+rVV10": -0.47, "rev-vdW-DF2": -0.5, "optB88-vdW": -0.77}, {"member": "SiH₃(NiPr₂) [(diisopropylamino)silane]", "r²SCAN+rVV10": -0.4, "rev-vdW-DF2": -0.43, "optB88-vdW": -0.66}, {"member": "ZnEt₂ [diethylzinc]", "rev-vdW-DF2": -0.35, "optB88-vdW": -0.55}]}, {"quantity": "the energy of the fastest reaction's top on the layer with one molecule missing, from the reactants, in eV"}]}